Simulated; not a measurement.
{"solid": "RhO2", "about": "A crystal that was tested as a rival to conductors in their atomic layer deposition. It may be unstable, or no solid at these temperatures. It was relaxed from a database's structure, with no shaking. No other forms were searched, so this needn't be the lowest or the usual one.", "method": "Plane-wave PAW DFT, with no Hubbard U or spin–orbit coupling. rev-vdW-DF2 made the structures, and the other functionals are single points on those. Each energy had a search for lower electronic states, and is extrapolated to no smearing. optB88-vdW is close kin to rev-vdW-DF2, so their agreement shows little, and RPBE has no dispersion, which leaves layered and molecular crystals strained or unbound. Every functional's thermal terms come from rev-vdW-DF2's harmonic phonons (by phonopy), at a fixed volume, with no electronic, magnetic or configurational entropy. Melting, sublimation and other changes of phase are ignored.", "lab_check": "This sort of solid hasn't been checked against measurements here.", "formation_in_eV_an_atom": {"from": "solid Rh and O₂ as an ideal gas at 1 bar", "static_energy": {"rev-vdW-DF2": -0.942, "r²SCAN+rVV10": -1.009, "optB88-vdW": -1.017, "RPBE": -0.61}, "agreement_on_that": "The methods agree on the sign, and range over 0.41 eV an atom, or 46% of their mean.", "enthalpy_at_298_K": {"rev-vdW-DF2": -0.925, "r²SCAN+rVV10": -0.993, "optB88-vdW": -1.0, "RPBE": -0.593}, "free_energy_at_200_°C": {"rev-vdW-DF2": -0.614, "r²SCAN+rVV10": -0.681, "optB88-vdW": -0.689, "RPBE": -0.282}, "free_energy_at_300_°C": {"rev-vdW-DF2": -0.549, "r²SCAN+rVV10": -0.617, "optB88-vdW": -0.624, "RPBE": -0.217}, "free_energy_at_400_°C": {"rev-vdW-DF2": -0.485, "r²SCAN+rVV10": -0.552, "optB88-vdW": -0.56, "RPBE": -0.153}}, "in_rev-vdW-DF2": {"space_group": "P4_2/mnm (136)", "volume_in_Å³_an_atom": 10.47, "shortest_distances_in_Å": {"O–O": 2.456, "O–Rh": 1.954, "Rh–Rh": 3.104}, "structure": {"cell": {"a_Å": 4.499, "b_Å": 4.499, "c_Å": 3.104, "alpha": 90.0, "beta": 90.0, "gamma": 90.0}, "fractional_positions": "Rh 0.0000 0.0000 0.0000; Rh 0.5000 0.5000 0.5000; O 0.3070 0.3070 0.0000; O 0.1930 0.8070 0.5000; O 0.8070 0.1930 0.5000; O 0.6930 0.6930 0.0000"}, "phonons": {"atoms_in_the_supercell": 48, "highest_in_cm⁻¹_with_no_LO–TO_splitting": 718, "zero_point_energy_in_eV_an_atom": 0.078, "entropy_at_298_K_in_J/K_a_mole_of_formula_units": 45.8}}, "moments_in_μB": {"r²SCAN+rVV10": {"largest_on_an_atom": 0.4, "net_a_formula_unit": 0.73}}, "doubts": ["Only collinear magnetic orders that fit this cell were searched. Without a U these functionals describe such a salt's open d shells poorly."], "run_times": ["rev-vdW-DF2 relaxation of a crystal (6 atoms): 5 s on 16 vCPUs (AMD EPYC).", "rev-vdW-DF2 single point, with a search for lower electronic states (6 atoms): 8 s on 16 vCPUs (AMD EPYC).", "r²SCAN+rVV10 single point, with a search for lower electronic states (6 atoms): 18 s on 16 vCPUs (AMD EPYC).", "optB88-vdW single point, with a search for lower electronic states (6 atoms): 10 s on 16 vCPUs (AMD EPYC).", "RPBE single point, with a search for lower electronic states (6 atoms): 11 s on 16 vCPUs (AMD EPYC).", "rev-vdW-DF2 forces for phonopy's finite displacements, in the DFT code (48 atoms): 18 s on 16 vCPUs (AMD EPYC)."]}